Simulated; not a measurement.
{"formula": "Ta2MnB2", "space_group": "Immm", "property": "Bader charges", "method": {"name": "r²SCAN, with Bader's analysis of the density", "program": "our DFT code", "known_error": "In our tests on over 100 crystals, our DFT code's and VASP's mean charges of an element differed by 0.01 e in the median, and by about 0.3 e at most, in perchlorates, where our DFT code's match a calculation with all the electrons."}, "notes": ["A Bader charge is not an oxidation state: in a salt it's usually smaller, and in an alloy it also counts how the atoms share the space.", "Our own script averages the atoms' charges, and gives any maximum of the density on a bond between two like atoms of a non-metal or metalloid to those atoms.", "Electrons between the atoms, as in an electride, count as an atom's unless the density has a maximum there.", "The values leave out spin–orbit coupling.", "The remaining notes are on the crystal's structure and ground state.", "r²SCAN can give a metal moments that are too large, or that the real one lacks, and can choose the wrong order."], "caution": "The crystal's structure or ground state is in some doubt; see the notes after the results.", "structure": {"cell": {"a": 3.274, "b": 4.764, "c": 7.256}, "sites": [["Ta", "4i", 0, 0, 0.2915], ["Mn", "2b", 0, 0.5, 0.5], ["B", "4g", 0, 0.3061, 0]], "relaxed_in": "r²SCAN", "starting_structure": "a guess, made by putting other elements into a known structure and scaling its cell"}, "values": {"mean_charges_e": {"Ta": 1.21, "Mn": 0.03, "B": -1.22}, "mean_basin_volumes_Å3": {"Ta": 12.8, "Mn": 11.0, "B": 10.0}}, "ground_state": {"method": "r²SCAN", "program": "our DFT code", "energy_above_hull_meV_per_atom": 42, "magnetic_order": "antiferromagnetic"}, "notes_on_the_results": {"notes": ["The remaining notes are on the crystal's structure and ground state.", "Another structure of this formula, one built by analogy with a form of Ta₂CrB₂, in space group P4/mbm, lies 32 meV per atom below the crystal.", "Against the structure on which the magnetic orders were first compared, the lowest one's relaxation strains the crystal by up to 1.1%."]}, "run_times": {"this_property": ["Our DFT code, r²SCAN single point with Bader charges (10 atoms, 800 k-points, spin-polarised): 27 s on 16 vCPUs (Intel Xeon)."]}}